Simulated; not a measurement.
{"film": "amorphous In–Ga oxide (In:Ga = 1:1)", "defect": "an added N₂ molecule", "series": "N₂ molecules in amorphous In–Ga oxide (In:Ga = 1:1), from site to site", "method": "Plane-wave PAW DFT in our DFT code, at the one k-point (¼, ¼, ¼) and at the film's own fixed lattice. r²SCAN found the structures, with the middle of a smooth cutoff at 330 eV in the searches and then at 540 eV. HSE06, DD-PBE0 and HISS are single points at those structures, at 510 eV. DD-PBE0 has 1/ε∞ = 0.275 of exact exchange, by the film's calculated ε∞, and HISS is a double range-separated hybrid. An even number of electrons was relaxed without spin, and then tested for a lower magnetic state in r²SCAN, but not in the hybrids. \"HSE06, relaxed\" is no single point, but has each structure converged again in HSE06. At each charge DFT relaxed starting structures about the site. Where a first round of those gave a form of the wanted sort, with an even number of electrons, a learned potential proposed more. The lowest form of that sort was taken, which needn't be the lowest in the cell. Where hops were searched, it then settled, step by step, into any lower minimum that it reaches with its charge kept, either over less than 0.2 eV or, if that minimum is no hop away, by a way no higher than its lowest hop. The film wasn't annealed about it. Only whole, neutral N₂ was searched. The first starts lay within about 3.5 Å of the chosen O, and were followed wherever they relaxed to. No dispersion correction was added, which would lower a molecule's energy in the film. Its turning and rattling are treated as harmonic vibrations, which is crude in a wide void. A formation energy counts from the free molecule at rest. The edges are from a 2×2×2 mesh through Γ. Electrons that spread over more than a quarter of the atoms are the band's, and give no value. Atoms' charges and spins, lengths and harmonic wavenumbers are r²SCAN's, the last with all but the defect's own atoms held. A free energy adds the ideal gases, those atoms' modes and an O₂'s spin states, less the chosen O's three modes for each O of the film that those atoms include or replace, and no other change in the film's vibrations or edges. To see whether the glass itself had relaxed, each of r²SCAN's forms was undone and relaxed, which can miss a gain. A form one hop away wasn't, and may include one. It's the end of a hop that was recorded, and others may end lower. In, Ga and Zn count as bonded to O, F or N within 2.65, 2.35 and 2.5 Å, and to Cl within 0.35 more. Two anions are bonded within 2.1 Å, or 2.3 with Cl. A metal's count of O leaves out an added O₂. Its bond to O is broken or made if it passes that length by 0.15 Å on both sides. Coordinates are in Å from the middle of the defect's anions, or from the O that has most of a lone hole, as are a form's distances to the chosen site and to other forms. The film's change leaves out any atom that is added or taken out, with its bonds.", "film's_making": "The film is modelled by 8 cubic, periodic and stoichiometric cells of 180 atoms, with no surface and no hydrogen of their own. A learned potential cooled each from a melt, at 10 K/ps from 1,900 to 700 K, at no pressure. r²SCAN relaxed the cells to zero pressure, though a cube keeps a shear stress of about 1 GPa, and aged them: it put a vacancy (neutral, and +2) or a proton at each O, or a hydride beside each metal atom, relaxed, undid that and relaxed again, and kept any form that was over 0.04 eV lower with no O–O or metal–metal bond. A wider search can still find lower ones. A sputtered or ALD film isn't made so, and its structure may differ.", "known_errors": "At 30 sites of ten such defects in three compositions, r²SCAN's search was repeated with up to twice the starts and other random shakes. Of their 55 forms, 51 kept their energy within 0.05 eV. The other four differed by 0.3 to 0.5 eV (20 to 35% of r²SCAN's mean gap), two each way, so a search can miss a lower form. In cells four times as large, relaxed again in r²SCAN at the lower cutoff and with no new search, 55 formation energies moved by 0.13 eV, and 39 levels by 0.12 (root mean squares; both about 9% of that gap). Those of charged added O, of two holes and of two trapped electrons moved by up to 0.5. At the same structures, 16 r²SCAN levels differed in VASP by 0.04 eV, and 47 formation energies by 0.08 (root mean squares; 3 and 6% of that gap).", "lab_check": "No energy or level of this defect in an amorphous film was compared with a measurement, so those and their trends with composition are unchecked.", "cell": {"atoms": "In36 Ga36 O108", "side_Å": 13.21, "film's_density_g/cm³": 6.02}, "site": "cell 5, site 128, an O that was chosen beside its cell's widest void", "cell's_gap_eV": {"r²SCAN": 1.53, "HSE06": 2.55, "DD-PBE0": 3.49, "HISS": 3.51, "HSE06, relaxed": 2.64}, "charges": [{"charge": "0", "starting_structures": "27", "it_is": "an N₂ molecule", "bonds": ["N–N at 1.095 Å"], "its_anions": [{"atom": "N", "its_metals_(and_how_many_O_each_has)": "In at 2.44 Å (5 O)", "Bader_charge_e": -0.07}, {"atom": "N", "its_metals_(and_how_many_O_each_has)": "In at 2.47 Å (6 O)", "Bader_charge_e": -0.06}], "from_the_chosen_site_Å": 2.0, "film's_change": {"furthest_move": "O by 1.06 Å", "move_over_0.5_Å": "4 O", "bonds_broken": "1 In–O", "bonds_made": "2 Ga–O"}, "atoms_within_3.5_Å_xyz": "N 0.29 -0.14 0.45; N -0.29 0.14 -0.45; O -0.87 2.41 0.36; O 2.47 -0.74 -0.41; O -2.19 -1.27 0.89; In -0.53 -1.74 2.10; In -2.15 -1.29 -1.22; O 1.00 1.62 -2.04; O -0.33 -2.51 -1.73; O 1.59 1.54 2.14; Ga 2.56 0.66 -1.64; O 0.42 -3.07 0.69; Ga -2.63 1.83 0.27; In 1.70 -2.58 -1.15; Ga -0.05 3.12 -1.15; Ga 0.42 2.86 1.68; In 2.98 -0.03 1.58; O -1.53 -0.04 -3.01; O 1.49 -1.14 2.86", "its_own_atoms'_wavenumbers_cm⁻¹": [2360, 303, 296, 247, 216, 191], "formation_energy_eV": {"r²SCAN": 1.85, "HSE06": 2.31, "DD-PBE0": 2.29, "HISS": 2.28, "HSE06, relaxed": 2.3}, "to_add_for_a_free_energy_eV": {"against": "1 bar of N₂"}}], "notes": ["At charge 0, the film doesn't go back once the defect is undone, but in r²SCAN stays 0.07 eV over where it began."], "note_on_the_runs": "A run of rough relaxations has up to four, with the time of all and the steps of the longest.", "run_times": ["rough r²SCAN relaxations of a search, in our DFT code, 8 runs (180 to 182 atoms): 106 to 1,650 s each on 4 vCPUs (AMD EPYC, Intel Xeon).", "relaxations with a learned potential, and not DFT (182 atoms): 7 s on one shared H100.", "r²SCAN relaxation and single point, in our DFT code, 3 runs (180 to 182 atoms): 322 to 448 s each on 8 vCPUs (AMD EPYC, Intel Xeon).", "single points in HSE06, DD-PBE0, HISS, with the search for lower states, in our DFT code (182 atoms): 42 s on one H100.", "HSE06 relaxation and single point, in our DFT code (182 atoms): 34 s on one H100.", "r²SCAN force constants by finite differences, in our DFT code, 2 runs (180 to 182 atoms): 242 to 422 s each on 8 vCPUs (AMD EPYC).", "the molecule N₂ in each method, with its modes, in our DFT code (2 atoms): 189 s on 8 vCPUs (AMD EPYC).", "rough r²SCAN relaxations of a search, in our DFT code (180 atoms): 52 s on 8 vCPUs (AMD EPYC).", "single points in HSE06, DD-PBE0, HISS, with the search for lower states, in our DFT code (180 atoms): 41 s on one H200.", "HSE06 relaxation and single point, in our DFT code (180 atoms): 33 s on one H200.", "single points in r²SCAN, HSE06, DD-PBE0, HISS, with the search for lower states, in our DFT code (180 atoms): 144 s on one H200.", "single points in HSE06, with the search for lower states, in our DFT code (180 atoms): 40 s on one H200."]}